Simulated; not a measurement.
{"material": "Pm-3m ThTe(100) on P4₂/nmc ZrO₂(100)", "family": "metals on semiconductors and insulators", "design": {"substrate": "ZrO2 P4_2/nmc", "film": "ThTe", "fit": 1}, "method": "One abrupt interface between two stoichiometric slabs in vacuum, at 0 K, with the film strained to the substrate. Indices are on the axes of each space group's standard setting. Each crystal was relaxed beforehand in r²SCAN+rVV10 in VASP. The learned potential PET-MAD ranked its faces and endings, and with D3 chose the arrangement, and but for magnetic metals and some other magnets set the film's thinning and inner displacements and each slab's far face, which DFT holds as they are. r²SCAN+rVV10 in our DFT code (PAW, 480 eV, dipole correction) relaxed up to 6 Å on each side of the interface, and the same atoms of each slab alone, for up to three pairs of endings. The values are those of the pair with the highest work of separation less the cost of its two cuts, which is the potential's less what the bare slabs gain in DFT. Band edges are those of the unstrained bulk crystals in HSE06, plus any spin–orbit shift from r²SCAN in VASP, lined up by the atoms' potentials in each slab's middle, and followed to the interface along any field there.", "check_against_measurements": {"summary": "The barriers were compared with published measurements on 249 pairs, whatever face was measured and with a pair's two barriers related by its measured gap, and were 0.45 eV off for electrons and 0.53 for holes (root mean square), with the largest misses on wide gaps. Their differences between two substrates under one metal beat predicting none, though for electrons only narrowly without the gaps of over 5 eV, but those between two metals on one substrate didn't: they were 0.44 eV off against 0.38, though 70% of those measured at 0.2 eV or more had the right sign. The works were compared with those of 62 pairs, mostly from liquid drops on ceramics or glass and then raised by 28% (the median by which the solid metals' calculated surface energies exceed their liquids' measured surface tensions), and were 0.76 J/m² too high on average, most of all on nitrides, SiC and diamond, and their differences were worse than predicting none (1.04 against 0.54 J/m²). The dipole is unchecked. Where two metals' barriers were calculated to differ by 0.65 eV or more, the measured difference was typically a third of that, so a ranking of metals is the calculation's, and may not hold in real contacts. The 25 electron barriers that were calculated at 0.6 eV or less, with 1.5 eV or more for holes, were 0.5 eV too low on average. About a fifth of the library was added after this comparison: most of its magnets, ordered alloys and semimetals, every crystal of over 24 atoms, and those with Pr, Nd or a noble gas. Eleven electron barriers with those metals, seven of them Cr's, were then 0.77 eV off, or 0.43 without Cr on BN, which was 2.2 eV too low. Three more were stopped unfinished.", "properties": {"electron barrier": {"bar": "missed, with an error in a change of substrate of 0.63 eV, against a bar of 0.40 and 1.31 for predicting no change", "least_change_taken_as_resolved": "0.65 eV"}, "hole barrier": {"bar": "missed, with an error in a change of substrate of 0.80 eV, against a bar of 0.40 and 1.71 for predicting no change", "least_change_taken_as_resolved": "0.8 eV"}}, "failed": {"a barrier's change between two metals on one substrate": "an error of 0.44 eV, against a bar of 0.40 and 0.38 for predicting no change", "work of separation": "an error in a change of 1.04 J/m², against a bar of 0.45 and 0.54 for predicting no change"}}, "known_limit": "Against measurements of liquid metals on crystals with a gap, this method's works of separation did worse than predicting no change. They are those of ideal, clean faces, and can be many times the measured ones, above all on diamond, SiC and nitrides.", "warnings": ["Nothing tests how far the two crystals would react in time, or whether this interface could be grown. Other faces, endings or oxygen contents can give very different values."], "caution": "Some of these results are doubtful; see the notes after them.", "substrate": {"formula": "ZrO2", "space_group": "P4_2/nmc", "lattice_lengths_A": [3.596, 3.596, 5.201], "face": "(100)", "cells_in_the_ending": 1, "outer_planes_before_relaxing": "ZrO₂, ZrO₂ at 1.8 Å", "on_the_relaxed_bare_face": "each element's outermost atom lies at a depth of 0.0 Å for O and 0.3 Å for Zr", "hse06_gap_eV": 5.69, "r2scan_rvv10_gap_without_spin_orbit_coupling_eV": 4.58, "spin_orbit_coupling_included": true, "bare_ionisation_energy_eV": 7.11, "bare_electron_affinity_eV": 1.42}, "film": {"formula": "ThTe", "space_group": "Pm-3m", "lattice_lengths_A": [3.852, 3.852, 3.852], "face": "(100)", "cells_in_the_ending": 1, "outer_planes_before_relaxing": "Th, Te at 1.9 Å", "on_the_relaxed_bare_face": "each element's outermost atom lies at a depth of 0.0 Å for Th and 1.9 Å for Te", "note": "The lattice lengths are the unstrained crystal's, and the bare levels the strained film's.", "bare_work_function_eV": 3.96}, "fit": "4 cells of ThTe(100) on 3 of ZrO₂(100), with [011] along [001], in 56.1 Å² and 123 atoms; the film is strained by −1.0% and −4.5% in the plane and +3.3% along its normal", "values": {"electron_barrier_eV": 0.54, "hole_barrier_eV": 5.15, "work_of_separation_J_per_m2": 2.1, "shortest_distance_across_A": 2.25, "interface_dipole_eV": 2.01}, "standard_errors": {}, "definitions": {"electron_barrier_eV": "The substrate's conduction edge less the Fermi level.", "hole_barrier_eV": "The Fermi level less the substrate's valence edge.", "work_of_separation_J_per_m2": "The energy to part the interface into two relaxed slabs, with the film still strained.", "shortest_distance_across_A": "The shortest distance between an atom of the substrate and one of the film.", "interface_dipole_eV": "How far joining raises the film's levels against the substrate's, from where a common vacuum level puts them."}, "search": ["the learned potential PET-MAD, with D3's dispersion, relaxed 32 placings of 2 pairs of endings, and has a work of separation of 2.20 J/m² for this one", "ZrO₂ ends, before relaxing and in one cell of its face, in ZrO₂, ZrO₂ at 1.8 Å", "ThTe ends, before relaxing and in one cell of its face, in Th, Te at 1.9 Å"], "other_endings": [], "bonding": "shortest distance across 2.25 Å (Th–O, the film's atom first); contacts within 1.17 times their covalent radii and 0.7 Å of both atoms' shortest: Th–O 14.3 per nm² at 2.25–2.76 Å, Th–Zr 1.8 per nm² at 2.95 Å", "structure": {"cell_A": [[0.0, 5.201, 0.0], [-10.788, 0.0, 0.0], [0.0, 0.0, 44.8]], "symbols": "Zr O O Zr O O Zr O O Zr O O Zr O O Zr O O Zr O O Zr O O Zr O O Zr O O Zr O O Zr O O Zr O O Zr O O Zr O O Zr O O Zr O O Zr O O Zr O O Zr O O Zr O O Zr O O Zr O O Zr O O Zr O O Zr O O Zr O O Zr O O Zr O O Zr O O Zr O O Zr O O Zr O O Te Th Te Th Te Th Te Th Te Th Te Th Te Th Te Th Te Th Te Th Te Th Te Th", "substrate_atoms": 99, "positions_from_the_learned_potential_A": [[-7.19, 2.11, 7.54], [-5.39, 0.98, 7.2], [-5.39, 3.43, 7.25], [-5.39, 4.76, 8.8], [-7.19, 0.75, 9.05], [-7.19, 3.39, 9.09], [-7.19, 2.55, 11.02], [-5.39, 1.6, 11.02], [-5.4, 4.19, 10.86], [-5.39, 0.0, 12.71], [-7.19, 1.04, 12.71], [-7.19, 3.64, 12.71], [-7.19, 2.6, 14.5], [-5.39, 1.56, 14.5], [-5.39, 4.16, 14.5], [-5.39, 0.0, 16.3], [-7.19, 1.04, 16.3], [-7.19, 3.64, 16.3], [-7.19, 2.6, 18.1], [-5.39, 1.56, 18.1], [-5.39, 4.16, 18.1], [-5.39, 0.0, 19.9], [-7.19, 1.04, 19.9], [-7.19, 3.64, 19.9], [-7.17, 2.63, 21.69], [-5.33, 1.56, 21.78], [-5.58, 4.17, 21.76], [-5.23, 0.0, 23.53], [-7.12, 0.92, 23.49], [-7.6, 3.57, 23.59], [-6.96, 2.35, 25.12], [-5.26, 1.2, 25.42], [-5.46, 3.87, 25.21], [-3.6, 2.11, 7.54], [-1.8, 0.98, 7.2], [-1.8, 3.43, 7.25], [-1.8, 4.76, 8.8], [-3.59, 0.75, 9.05], [-3.6, 3.39, 9.09], [-3.59, 2.55, 11.02], [-1.8, 1.6, 11.02], [-1.8, 4.19, 10.86], [-1.8, 0.0, 12.71], [-3.6, 1.04, 12.71], [-3.6, 3.64, 12.71], [-3.6, 2.6, 14.5], [-1.8, 1.56, 14.5], [-1.8, 4.16, 14.5], [-1.8, 0.0, 16.3], [-3.6, 1.04, 16.3], [-3.6, 3.64, 16.3], [-3.6, 2.6, 18.1], [-1.8, 1.56, 18.1], [-1.8, 4.16, 18.1], [-1.8, 0.0, 19.9], [-3.6, 1.04, 19.9], [-3.6, 3.64, 19.9], [-3.53, 2.53, 21.62], [-1.77, 1.46, 21.67], [-1.72, 4.03, 21.69], [-1.78, 5.01, 23.44], [-3.43, 1.09, 23.6], [-3.62, 3.72, 23.38], [-3.63, 2.63, 25.21], [-2.01, 1.49, 26.07], [-1.79, 3.95, 25.22], [-0.0, 2.11, 7.54], [-8.99, 0.98, 7.2], [-8.99, 3.43, 7.25], [-8.99, 4.76, 8.8], [-10.79, 0.75, 9.05], [-0.0, 3.39, 9.09], [-10.78, 2.55, 11.02], [-8.99, 1.6, 11.02], [-8.99, 4.19, 10.86], [-8.99, 0.0, 12.71], [0.0, 1.04, 12.71], [0.0, 3.64, 12.71], [0.0, 2.6, 14.5], [-8.99, 1.56, 14.5], [-8.99, 4.16, 14.5], [-8.99, 0.0, 16.3], [0.0, 1.04, 16.3], [0.0, 3.64, 16.3], [0.0, 2.6, 18.1], [-8.99, 1.56, 18.1], [-8.99, 4.16, 18.1], [-8.99, 0.0, 19.9], [0.0, 1.04, 19.9], [0.0, 3.64, 19.9], [-10.77, 2.59, 21.64], [-9.01, 1.47, 21.82], [-9.01, 4.11, 21.64], [-9.0, 5.2, 23.39], [-0.12, 0.99, 23.63], [-10.6, 3.63, 23.54], [-0.23, 2.39, 25.23], [-8.98, 1.62, 25.35], [-10.28, 3.66, 26.67], [-3.37, 4.84, 37.6], [-3.36, 2.24, 35.83], [-3.36, 4.85, 33.74], [-3.36, 2.25, 31.87], [-3.4, 4.86, 30.0], [-3.36, 2.29, 28.35], [-8.76, 4.84, 37.6], [-8.76, 2.24, 35.83], [-8.75, 4.85, 33.74], [-8.75, 2.24, 31.74], [-8.71, 4.84, 29.7], [-8.82, 2.24, 27.76], [-6.06, 2.24, 37.6], [-6.06, 4.84, 35.83], [-6.06, 2.25, 33.74], [-6.1, 4.84, 31.74], [-6.17, 2.25, 29.67], [-5.68, 4.85, 27.42], [-0.67, 2.24, 37.6], [-0.67, 4.84, 35.83], [-0.66, 2.25, 33.74], [-0.64, 4.84, 31.75], [-0.59, 2.24, 29.78], [-1.21, 4.92, 27.42]], "relaxed_positions_A": [[-7.19, 2.11, 7.54], [-5.39, 0.98, 7.2], [-5.39, 3.43, 7.25], [-5.39, 4.76, 8.8], [-7.19, 0.75, 9.05], [-7.19, 3.39, 9.09], [-7.19, 2.55, 11.02], [-5.39, 1.6, 11.02], [-5.4, 4.19, 10.86], [-5.39, 0.0, 12.71], [-7.19, 1.04, 12.71], [-7.19, 3.64, 12.71], [-7.19, 2.6, 14.5], [-5.39, 1.56, 14.5], [-5.39, 4.16, 14.5], [-5.39, 0.0, 16.3], [-7.19, 1.04, 16.3], [-7.19, 3.64, 16.3], [-7.19, 2.6, 18.1], [-5.39, 1.56, 18.1], [-5.39, 4.16, 18.1], [-5.39, 0.0, 19.9], [-7.19, 1.04, 19.9], [-7.19, 3.64, 19.9], [-7.18, 2.65, 21.74], [-5.32, 1.55, 21.74], [-5.51, 4.15, 21.72], [-5.2, 0.03, 23.5], [-7.12, 1.01, 23.4], [-7.56, 3.65, 23.53], [-6.99, 2.42, 25.12], [-5.33, 1.21, 25.27], [-5.46, 3.92, 25.18], [-3.6, 2.11, 7.54], [-1.8, 0.98, 7.2], [-1.8, 3.43, 7.25], [-1.8, 4.76, 8.8], [-3.59, 0.75, 9.05], [-3.6, 3.39, 9.09], [-3.59, 2.55, 11.02], [-1.8, 1.6, 11.02], [-1.8, 4.19, 10.86], [-1.8, 0.0, 12.71], [-3.6, 1.04, 12.71], [-3.6, 3.64, 12.71], [-3.6, 2.6, 14.5], [-1.8, 1.56, 14.5], [-1.8, 4.16, 14.5], [-1.8, 0.0, 16.3], [-3.6, 1.04, 16.3], [-3.6, 3.64, 16.3], [-3.6, 2.6, 18.1], [-1.8, 1.56, 18.1], [-1.8, 4.16, 18.1], [-1.8, 0.0, 19.9], [-3.6, 1.04, 19.9], [-3.6, 3.64, 19.9], [-3.54, 2.57, 21.68], [-1.78, 1.52, 21.61], [-1.73, 4.09, 21.69], [-1.79, 5.03, 23.48], [-3.4, 1.11, 23.57], [-3.6, 3.73, 23.42], [-3.7, 2.64, 25.38], [-1.9, 1.59, 26.15], [-1.74, 4.07, 25.29], [-0.0, 2.11, 7.54], [-8.99, 0.98, 7.2], [-8.99, 3.43, 7.25], [-8.99, 4.76, 8.8], [-10.79, 0.75, 9.05], [-0.0, 3.39, 9.09], [-10.78, 2.55, 11.02], [-8.99, 1.6, 11.02], [-8.99, 4.19, 10.86], [-8.99, 0.0, 12.71], [0.0, 1.04, 12.71], [0.0, 3.64, 12.71], [0.0, 2.6, 14.5], [-8.99, 1.56, 14.5], [-8.99, 4.16, 14.5], [-8.99, 0.0, 16.3], [0.0, 1.04, 16.3], [0.0, 3.64, 16.3], [0.0, 2.6, 18.1], [-8.99, 1.56, 18.1], [-8.99, 4.16, 18.1], [-8.99, 0.0, 19.9], [0.0, 1.04, 19.9], [0.0, 3.64, 19.9], [-10.77, 2.63, 21.7], [-9.02, 1.54, 21.81], [-9.03, 4.18, 21.64], [-8.96, 5.28, 23.47], [-0.17, 1.08, 23.6], [-10.62, 3.71, 23.54], [-0.2, 2.46, 25.25], [-9.01, 1.73, 25.23], [-10.31, 3.65, 26.77], [-3.38, 4.98, 37.64], [-3.38, 2.38, 35.87], [-3.38, 4.99, 33.78], [-3.37, 2.4, 31.89], [-3.38, 5.01, 30.02], [-3.4, 2.45, 28.31], [-8.78, 4.98, 37.64], [-8.77, 2.38, 35.87], [-8.77, 4.99, 33.78], [-8.77, 2.38, 31.78], [-8.77, 4.96, 29.79], [-8.75, 2.35, 27.8], [-6.08, 2.38, 37.64], [-6.08, 4.98, 35.87], [-6.07, 2.39, 33.78], [-6.1, 4.99, 31.81], [-6.14, 2.39, 29.81], [-5.7, 4.98, 27.28], [-0.69, 2.38, 37.64], [-0.68, 4.98, 35.87], [-0.68, 2.39, 33.78], [-0.66, 4.99, 31.82], [-0.64, 2.37, 29.87], [-1.19, 5.0, 27.46]], "largest_force_eV_per_A": 0.035}, "notes_on_the_results": {"warnings": ["The joined cell has rearranged, moving an atom of O in ZrO₂ by 2.0 Å, and another search could end elsewhere.", "The crystals have begun to react or mix, and the values include that. These atoms have lost at least half of their shortest bonds to their own crystal, and are bonded to the other: 1 O of ZrO₂ (from Zr to Th)."]}, "run_times": ["structure search with the learned potential PET-MAD and D3 (123 atoms): 356 s on 16 vCPUs (Intel Xeon).", "r²SCAN+rVV10 potentials and edges of a bulk crystal in our DFT code (6 atoms): 4 s on 16 vCPUs (AMD EPYC).", "HSE06 band edges of a bulk crystal in our DFT code (6 atoms): 6 s on 16 vCPUs (AMD EPYC).", "r²SCAN+rVV10 relaxation of a slab in our DFT code, 3 runs (24 to 123 atoms): 41 to 619 s each on 16 vCPUs (AMD EPYC, Intel Xeon).", "r²SCAN+rVV10 single point of a slab in our DFT code, 3 runs (24 to 123 atoms): 40 to 499 s each on 16 vCPUs (Intel Xeon)."]}